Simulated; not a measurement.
{"material": "Fd-3m MgSc₂S₄(110) on F-43m CdS(110)", "family": "junctions of semiconductors and insulators", "design": {"substrate": "CdS F-43m", "film": "MgSc2S4", "fit": 1}, "method": "One abrupt interface between two stoichiometric slabs in vacuum, at 0 K, with the film strained to the substrate. Indices are on the axes of each space group's standard setting. Each crystal was relaxed beforehand in r²SCAN+rVV10 in VASP. The learned potential PET-MAD ranked its faces and endings, and with D3 chose the arrangement, and but for magnetic metals and some other magnets set the film's thinning and inner displacements and each slab's far face, which DFT holds as they are. r²SCAN+rVV10 in our DFT code (PAW, 480 eV, dipole correction) relaxed up to 6 Å on each side of the interface, and the same atoms of each slab alone, for up to three pairs of endings. The values are those of the pair with the highest work of separation less the cost of its two cuts, which is the potential's less what the bare slabs gain in DFT. Band edges are those of the unstrained bulk crystals in HSE06, plus any spin–orbit shift from r²SCAN in VASP, lined up by the atoms' potentials in each slab's middle, and followed to the interface along any field there.", "check_against_measurements": {"summary": "The valence offsets were compared with published measurements on 103 pairs, whatever face was measured, and the conduction offsets on 40, many of them derived from measured gaps. They were 0.91 and 0.93 eV off (root mean square). Half of the valence offsets were within 0.38 eV, but 19 missed by over 1 eV, and the worst by 3.9 eV. Sorted afterwards, those with a face that is said to be made neutral by a partly filled plane, or with a warning of a field, did no better than predicting no change, and those with a gap of over 6 eV were about 1.2 eV off. The work and the dipole are unchecked. About a fifth of the library was added after this comparison: most of its magnets, ordered alloys and semimetals, every crystal of over 24 atoms, and those with Pr, Nd or a noble gas.", "properties": {"valence offset": {"bar": "missed, with a mean error in a change of 0.92 eV, against a bar of 0.35 and 1.76 for predicting no change", "least_change_taken_as_resolved": "0.95 eV"}, "conduction offset": {"bar": "missed, with a mean error in a change of 0.70 eV, against a bar of 0.35 and 1.42 for predicting no change", "least_change_taken_as_resolved": "0.95 eV"}}}, "known_limit": "Our DFT code often warns that a k-mesh, which is shifted off Γ, lacks the crystal's symmetry. For 107 bulk crystals with that warning, the HSE06 gaps were within 0.1 eV of VASP's. Its effect on the slabs is untested.", "warnings": ["Nothing tests how far the two crystals would react in time, or whether this interface could be grown. Other faces, endings or oxygen contents can give very different values."], "caution": "Some of these results are doubtful; see the notes after them.", "substrate": {"formula": "CdS", "space_group": "F-43m", "lattice_lengths_A": [5.862, 5.862, 5.862], "face": "(110)", "cells_in_the_ending": 1, "outer_planes_before_relaxing": "CdS, CdS at 2.1 Å", "on_the_relaxed_bare_face": "each element's outermost atom lies at a depth of 0.0 Å for S and 0.7 Å for Cd", "hse06_gap_eV": 2.11, "r2scan_rvv10_gap_without_spin_orbit_coupling_eV": 1.5, "spin_orbit_coupling_included": true, "bare_ionisation_energy_eV": 6.7, "bare_electron_affinity_eV": 4.59}, "film": {"formula": "MgSc2S4", "space_group": "Fd-3m", "lattice_lengths_A": [10.634, 10.634, 10.634], "face": "(110)", "cells_in_the_ending": 1, "outer_planes_before_relaxing": "ScS₂, Mg₂Sc₂S₄ at 2.0 Å (the cut goes through a plane of Sc₂S₄, and leaves it partly filled, with ScS₂)", "on_the_relaxed_bare_face": "each element's outermost atom lies at a depth of 0.0 Å for S, 0.4 Å for Sc and 1.6 Å for Mg", "note": "The lattice lengths are the unstrained crystal's, and the bare levels the strained film's.", "hse06_gap_eV": 2.61, "r2scan_rvv10_gap_without_spin_orbit_coupling_eV": 1.96, "spin_orbit_coupling_included": false, "bare_ionisation_energy_eV": 6.31, "bare_electron_affinity_eV": 3.7}, "fit": "1 cell of MgSc₂S₄(110) on 3 of CdS(110), with [1-10] along [1-1-2], in 72.9 Å² and 136 atoms; the film is strained by −4.5% and −4.5% in the plane and +4.3% along its normal", "values": {"valence_offset_eV": 0.38, "conduction_offset_eV": 0.88, "work_of_separation_J_per_m2": 0.63, "shortest_distance_across_A": 2.58, "interface_dipole_eV": -0.01, "alignment": "staggered (type II), with the lower conduction edge in CdS and the higher valence edge in MgSc₂S₄"}, "standard_errors": {}, "definitions": {"valence_offset_eV": "The film's valence edge less the substrate's.", "conduction_offset_eV": "The film's conduction edge less the substrate's.", "work_of_separation_J_per_m2": "The energy to part the interface into two relaxed slabs, with the film still strained.", "shortest_distance_across_A": "The shortest distance between an atom of the substrate and one of the film.", "interface_dipole_eV": "How far joining raises the film's levels against the substrate's, from where a common vacuum level puts them."}, "search": ["the learned potential PET-MAD, with D3's dispersion, relaxed 32 placings, and has a work of separation of 0.67 J/m² for this one", "CdS ends, before relaxing and in one cell of its face, in CdS, CdS at 2.1 Å", "MgSc₂S₄ ends, before relaxing and in one cell of its face, in ScS₂, Mg₂Sc₂S₄ at 2.0 Å (the cut goes through a plane of Sc₂S₄, and leaves it partly filled, with ScS₂)"], "other_endings": [], "bonding": "shortest distance across 2.58 Å (S–Cd, the film's atom first); contacts within 1.17 times their covalent radii and 0.7 Å of both atoms' shortest: S–Cd 4.1 per nm² at 2.58–2.68 Å, Sc–S 2.7 per nm² at 2.60–2.96 Å", "structure": {"cell_A": [[4.145, 5.862, 0.0], [-8.29, 5.862, 0.0], [0.0, 0.0, 56.0]], "symbols": "Cd S Cd S Cd S Cd S Cd S Cd S Cd S Cd S Cd S Cd S Cd S Cd S Cd S Cd S Cd S Cd S Cd S Cd S Cd S Cd S Cd S Cd S Cd S Cd S Cd S Cd S Cd S Cd S Cd S Cd S Cd S Cd S Cd S S Sc S Mg Mg Sc Sc S S S S S S Sc Sc S S Mg Mg Sc Sc S S S S S S Sc Sc S S Mg Mg Sc Sc S S S S S S Sc Sc S S Mg Mg Sc Sc S S S S S S Sc Sc S S Mg Mg Sc Sc S S S S S Sc S", "substrate_atoms": 66, "positions_from_the_learned_potential_A": [[-4.14, 6.3, 7.78], [-2.06, 7.45, 7.13], [-2.07, 8.83, 9.22], [-4.14, 10.28, 9.39], [-4.14, 5.91, 11.46], [-2.07, 7.37, 11.36], [-2.07, 8.79, 13.47], [-4.15, 10.26, 13.47], [-4.15, 5.86, 15.54], [-2.07, 7.33, 15.54], [-2.07, 8.79, 17.61], [-4.15, 10.26, 17.61], [-4.15, 5.86, 19.69], [-2.07, 7.33, 19.69], [-2.07, 8.79, 21.76], [-4.15, 10.26, 21.76], [-4.09, 5.89, 23.84], [-2.02, 7.38, 23.86], [-2.05, 9.08, 25.8], [-4.27, 10.25, 25.63], [-4.02, 6.12, 28.16], [-2.07, 7.72, 27.87], [0.01, 0.44, 7.78], [-6.21, 7.45, 7.13], [2.08, 2.96, 9.22], [0.01, 4.42, 9.39], [0.0, 0.05, 11.46], [-6.21, 7.37, 11.36], [2.07, 2.93, 13.47], [0.0, 4.4, 13.47], [0.0, 0.0, 15.54], [-6.22, 7.33, 15.54], [2.07, 2.93, 17.61], [0.0, 4.4, 17.61], [0.0, 0.0, 19.69], [-6.22, 7.33, 19.69], [2.07, 2.93, 21.76], [0.0, 4.4, 21.76], [-0.03, 0.14, 23.69], [-6.19, 7.33, 23.89], [-6.16, 8.61, 26.14], [0.03, 4.18, 25.67], [-0.05, 0.06, 27.57], [-6.37, 7.22, 28.31], [0.01, 6.3, 7.78], [-2.06, 1.59, 7.13], [-2.07, 2.96, 9.22], [-4.14, 4.42, 9.39], [0.0, 5.91, 11.46], [-2.07, 1.51, 11.36], [-2.07, 2.93, 13.47], [-4.15, 4.4, 13.47], [0.0, 5.86, 15.54], [-2.07, 1.47, 15.54], [-2.07, 2.93, 17.61], [-4.15, 4.4, 17.61], [0.0, 5.86, 19.69], [-2.07, 1.47, 19.69], [-2.07, 2.93, 21.76], [-4.15, 4.4, 21.76], [0.02, 5.88, 23.75], [-2.12, 1.53, 23.86], [-2.16, 2.96, 25.99], [-4.08, 4.6, 26.07], [-0.39, 6.12, 27.11], [1.88, 7.16, 27.94], [-0.06, 6.5, 48.87], [1.75, 5.21, 48.21], [-4.49, 9.61, 48.42], [-1.15, 7.25, 46.9], [-1.43, 3.04, 46.51], [-5.2, 8.07, 46.55], [-3.28, 10.8, 46.55], [2.93, 6.56, 46.55], [-5.31, 3.78, 46.63], [0.86, 3.63, 46.56], [-3.41, 6.47, 46.63], [-4.43, 9.57, 44.76], [-6.44, 6.59, 44.89], [-4.38, 5.14, 44.73], [1.77, 5.17, 44.61], [-0.25, 6.61, 44.55], [-2.32, 3.69, 44.46], [0.89, 1.4, 42.71], [-3.43, 8.87, 42.71], [0.81, 8.06, 42.71], [-1.27, 5.14, 42.71], [-3.41, 6.5, 42.71], [0.87, 3.78, 42.71], [-1.18, 9.62, 42.71], [2.79, 6.5, 42.71], [-2.32, 3.68, 40.9], [-0.21, 6.59, 40.9], [1.84, 5.13, 40.74], [-4.38, 5.13, 40.75], [-6.43, 6.59, 40.6], [-4.4, 9.54, 40.59], [-1.19, 7.27, 38.79], [-1.36, 3.01, 38.79], [-5.41, 8.06, 38.79], [-3.34, 11.0, 38.79], [2.81, 6.5, 38.79], [-1.21, 9.64, 38.79], [0.89, 3.76, 38.79], [-3.43, 6.5, 38.79], [-4.4, 9.54, 36.98], [-6.43, 6.59, 36.98], [-4.38, 5.13, 36.82], [1.84, 5.13, 36.83], [-0.21, 6.59, 36.68], [-2.32, 3.68, 36.67], [0.96, 1.38, 34.83], [-3.38, 8.79, 34.93], [0.78, 8.06, 34.86], [-1.28, 5.16, 34.84], [-3.45, 6.44, 34.81], [0.86, 3.76, 34.96], [-5.33, 3.77, 34.87], [2.83, 6.54, 34.96], [-2.29, 3.65, 33.06], [-0.23, 6.59, 33.02], [1.86, 5.16, 33.11], [-4.37, 5.01, 32.82], [-6.39, 6.53, 32.71], [-4.38, 9.45, 32.83], [-1.38, 7.18, 30.52], [-1.36, 3.12, 30.87], [-5.38, 8.06, 30.94], [-3.31, 10.81, 31.13], [2.88, 6.57, 31.2], [-1.21, 9.55, 30.89], [0.95, 3.56, 31.43], [-3.6, 6.39, 30.79], [-4.55, 9.76, 29.22], [1.6, 5.17, 29.63], [-0.89, 4.97, 29.36]], "relaxed_positions_A": [[-4.14, 6.3, 7.78], [-2.06, 7.45, 7.13], [-2.07, 8.83, 9.22], [-4.14, 10.28, 9.39], [-4.14, 5.91, 11.46], [-2.07, 7.37, 11.36], [-2.07, 8.79, 13.47], [-4.15, 10.26, 13.47], [-4.15, 5.86, 15.54], [-2.07, 7.33, 15.54], [-2.07, 8.79, 17.61], [-4.15, 10.26, 17.61], [-4.15, 5.86, 19.69], [-2.07, 7.33, 19.69], [-2.07, 8.79, 21.76], [-4.15, 10.26, 21.76], [-4.09, 5.89, 23.85], [-2.02, 7.37, 23.84], [-2.06, 9.07, 25.76], [-4.28, 10.25, 25.62], [-4.0, 6.14, 28.16], [-2.1, 7.78, 27.86], [0.01, 0.44, 7.78], [-6.21, 7.45, 7.13], [2.08, 2.96, 9.22], [0.01, 4.42, 9.39], [0.0, 0.05, 11.46], [-6.21, 7.37, 11.36], [2.07, 2.93, 13.47], [0.0, 4.4, 13.47], [0.0, 0.0, 15.54], [-6.22, 7.33, 15.54], [2.07, 2.93, 17.61], [0.0, 4.4, 17.61], [0.0, 0.0, 19.69], [-6.22, 7.33, 19.69], [2.07, 2.93, 21.76], [0.0, 4.4, 21.76], [-0.03, 0.14, 23.69], [-6.19, 7.33, 23.89], [-6.17, 8.61, 26.15], [0.02, 4.19, 25.71], [-0.04, 0.05, 27.57], [-6.37, 7.21, 28.33], [0.01, 6.3, 7.78], [-2.06, 1.59, 7.13], [-2.07, 2.96, 9.22], [-4.14, 4.42, 9.39], [0.0, 5.91, 11.46], [-2.07, 1.51, 11.36], [-2.07, 2.93, 13.47], [-4.15, 4.4, 13.47], [0.0, 5.86, 15.54], [-2.07, 1.47, 15.54], [-2.07, 2.93, 17.61], [-4.15, 4.4, 17.61], [0.0, 5.86, 19.69], [-2.07, 1.47, 19.69], [-2.07, 2.93, 21.76], [-4.15, 4.4, 21.76], [0.02, 5.86, 23.77], [-2.13, 1.53, 23.86], [-2.17, 2.96, 25.99], [-4.09, 4.6, 26.07], [-0.43, 6.16, 27.15], [1.89, 7.15, 27.94], [-0.06, 6.49, 48.93], [1.74, 5.19, 48.26], [-4.49, 9.6, 48.47], [-1.16, 7.24, 46.95], [-1.43, 3.03, 46.56], [-5.21, 8.06, 46.6], [-3.28, 10.78, 46.6], [2.93, 6.54, 46.6], [-5.32, 3.76, 46.69], [0.85, 3.62, 46.62], [-3.42, 6.46, 46.69], [-4.44, 9.56, 44.82], [-6.45, 6.58, 44.94], [-4.39, 5.12, 44.78], [1.77, 5.16, 44.67], [-0.25, 6.6, 44.6], [-2.33, 3.67, 44.52], [0.88, 1.39, 42.76], [-3.44, 8.85, 42.76], [0.8, 8.05, 42.76], [-1.28, 5.13, 42.76], [-3.41, 6.48, 42.76], [0.86, 3.76, 42.76], [-1.19, 9.61, 42.76], [2.78, 6.49, 42.76], [-2.33, 3.67, 40.95], [-0.22, 6.58, 40.95], [1.83, 5.12, 40.8], [-4.38, 5.12, 40.8], [-6.44, 6.58, 40.65], [-4.4, 9.53, 40.65], [-1.19, 7.25, 38.84], [-1.36, 2.99, 38.84], [-5.42, 8.05, 38.84], [-3.35, 10.99, 38.84], [2.8, 6.48, 38.84], [-1.21, 9.62, 38.84], [0.89, 3.75, 38.84], [-3.44, 6.49, 38.84], [-4.4, 9.53, 37.03], [-6.44, 6.58, 37.03], [-4.39, 5.12, 36.88], [1.83, 5.12, 36.88], [-0.22, 6.58, 36.73], [-2.33, 3.67, 36.73], [0.96, 1.36, 34.87], [-3.39, 8.78, 34.98], [0.78, 8.05, 34.9], [-1.29, 5.14, 34.9], [-3.46, 6.43, 34.85], [0.86, 3.74, 34.99], [-5.34, 3.76, 34.9], [2.83, 6.52, 35.0], [-2.3, 3.63, 33.1], [-0.23, 6.57, 33.06], [1.88, 5.14, 33.14], [-4.38, 4.99, 32.83], [-6.39, 6.53, 32.74], [-4.35, 9.46, 32.85], [-1.35, 7.14, 30.76], [-1.36, 3.14, 30.9], [-5.36, 8.06, 30.98], [-3.3, 10.82, 31.13], [2.88, 6.57, 31.23], [-1.22, 9.54, 30.9], [0.96, 3.56, 31.44], [-3.61, 6.37, 30.8], [-4.56, 9.76, 29.23], [1.62, 5.19, 29.64], [-0.88, 5.01, 29.41]], "largest_force_eV_per_A": 0.044}, "notes_on_the_results": {"warnings": ["In the slab of MgSc₂S₄, the elements' potentials have shifted from the bulk's by amounts that differ by 0.25 eV, and their mean places its edges.", "MgSc₂S₄'s bare levels, and so the dipole, are those of its partly filled plane, and may be far from a real surface's. So may the line-up, where the crystals hardly bond.", "The joined cell has rearranged, moving an atom of S in MgSc₂S₄ by 1.8 Å, and another search could end elsewhere.", "Alone, the slab of MgSc₂S₄ has rearranged, moving an atom of S by 1.5 Å, much as in the joined cell. Its bare levels are that slab's, and the work is measured against it."]}, "run_times": ["structure search with the learned potential PET-MAD and D3 (136 atoms): 393 s on 16 vCPUs (AMD EPYC).", "r²SCAN+rVV10 potentials and edges of a bulk crystal in our DFT code, 2 runs (2 to 14 atoms): 10 to 13 s each on 16 vCPUs (AMD EPYC, Intel Xeon).", "HSE06 band edges of a bulk crystal in our DFT code, 2 runs (2 to 14 atoms): 7 to 12 s each on 16 vCPUs (AMD EPYC, Intel Xeon).", "r²SCAN+rVV10 relaxation of a slab in our DFT code, 3 runs (66 to 136 atoms): 29 to 190 s each on 16 vCPUs (AMD EPYC, Intel Xeon).", "r²SCAN+rVV10 single point of a slab in our DFT code, 3 runs (66 to 136 atoms): 26 to 114 s each on 16 vCPUs (AMD EPYC)."]}